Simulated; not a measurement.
{"series": "Adsorption of AlMe3 on fluorinated crystalline oxides, beyond DFT", "what_changes": "the oxide", "about": "These values are gathered from the members' own records, and the series may have further members that aren't given here. A pair of members is compared in the methods that have both. The methods disagree on it if two put it in opposite orders, each by more than any stated margin, and it's otherwise too close to tell if one is within that margin. Signs are counted likewise. A percentage is null where the mean size is within the margin. Agreement between methods doesn't show that they're right.", "quantities": [{"quantity": "adsorption energy, in eV", "methods_and_checks": ["Plane-wave PAW DFT, with one adsorbate in a periodic slab's cell. A learned potential proposed the poses, r²SCAN+rVV10 relaxed the best, and the other functionals took its lowest structure, which they relaxed again on metals and left as it was elsewhere, so another form may be lower in them. Each value is for the lowest structure found in which the adsorbate stays whole, counted from the clean slab and the free adsorbate, and is negative for binding. A member that reacted in every start, or in effect in its lowest structure, is missing. Reactions weren't searched for and no barrier was calculated, so a member with no remark on a lower product may be only metastable too. Members can also differ in their cell, as each one's coverage shows, and unlike surfaces in their slab's thickness and in how fully they're ended. The methods beyond DFT are single points on r²SCAN+rVV10's structures. The RPA takes the whole slab and PBEsol's orbitals, and rSE adds renormalised single excitations. A CCSD(T)-corrected value is RPA+rSE's on the slab, or failing that r²SCAN+rVV10's, plus CCSD(T)'s difference from it on a capped cluster."], "members": [{"member": "fluorinated α-Al₂O₃(0001), with 15.3 bridging F per nm²", "note": "0.7 per nm²; no bond to the surface; counted from the monomer, though its vapour can be largely dimers; in r²SCAN+rVV10 its class is unchecked against measurements; in RPA+rSE its class is unchecked against measurements", "RPA+rSE": -0.33, "RPA": -0.23, "r²SCAN+rVV10": -0.4, "rev-vdW-DF2": -0.34, "RPBE-D3": -0.38, "HSE06-D3": -0.48, "ωB97M-V": -0.43}, {"member": "α-cristobalite SiO₂(101) with 4.9 F per nm²", "note": "0.6 per nm²; Al partly bonded to the surface's F at 2.23 Å; counted from the monomer, though its vapour can be largely dimers; in r²SCAN+rVV10 its class is unchecked against measurements; in CCSD(T) its class is unchecked against measurements", "CCSD(T)-corrected": -0.43, "RPA+rSE": -0.46, "RPA": -0.34, "r²SCAN+rVV10": -0.53, "rev-vdW-DF2": -0.41, "RPBE-D3": -0.38, "HSE06-D3": -0.53, "ωB97M-V": -0.53}, {"member": "fluorinated wurtzite ZnO(10-10), with 11.9 F per nm²", "note": "0.7 per nm²; Al bonded to the surface's F at 1.78 Å, with 1 Zn–O bond of the slab opened; counted from a metastable form of the clean slab; counted from the monomer, though its vapour can be largely dimers; in r²SCAN+rVV10 its class is unchecked against measurements; in RPA+rSE its class is unchecked against measurements", "RPA+rSE": -1.33, "RPA": -1.28, "r²SCAN+rVV10": -1.64, "rev-vdW-DF2": -1.49, "RPBE-D3": -1.45, "HSE06-D3": -1.6, "ωB97M-V": -1.55}, {"member": "fluorinated β-Ga₂O₃(010), with 2.9 terminal F and 8.7 bridging F per nm²", "note": "0.7 per nm²; Al bonded to the surface's F at 1.74 Å, with 1 Al–C bond much stretched; counted from a metastable form of the clean slab; counted from the monomer, though its vapour can be largely dimers; the search also met a lower product of a reaction, at -3.66 eV in r²SCAN+rVV10; in r²SCAN+rVV10 its class is unchecked against measurements; its own record has a doubt; in RPA+rSE its class is unchecked against measurements", "RPA+rSE": -1.92, "RPA": -1.78, "rev-vdW-DF2": -1.87, "RPBE-D3": -1.66, "HSE06-D3": -2.04, "ωB97M-V": -2.11}, {"member": "fluorinated bixbyite Y₂O₃(111), with 3.1 bridging F per nm²", "note": "0.5 per nm²; Al bonded to the surface's O at 1.82 Å; counted from the monomer, though its vapour can be largely dimers; in r²SCAN+rVV10 its class is unchecked against measurements; in RPA+rSE its class is unchecked against measurements", "RPA+rSE": -2.43, "RPA": -2.27, "r²SCAN+rVV10": -2.56, "rev-vdW-DF2": -2.16, "RPBE-D3": -2.03, "HSE06-D3": -2.71, "ωB97M-V": -2.57}, {"member": "fluorinated bixbyite In₂O₃(111), with 3.4 bridging F per nm²", "note": "0.6 per nm²; Al bonded to the surface's O at 1.84 Å; counted from the monomer, though its vapour can be largely dimers; the search also met a lower product of a reaction, at -2.34 eV in r²SCAN+rVV10; that product may have a partly filled band, so its energy may depend more than usual on the coverage; in r²SCAN+rVV10 its class is unchecked against measurements; its own record has a doubt; in RPA+rSE its class is unchecked against measurements", "RPA+rSE": -1.85, "RPA": -1.69, "r²SCAN+rVV10": -2.07, "rev-vdW-DF2": -1.62, "RPBE-D3": -1.41, "HSE06-D3": -2.09, "ωB97M-V": -2.06}, {"member": "fluorinated monoclinic HfO₂(-111), with 18.3 F per nm²", "note": "0.8 per nm²; C bonded to the surface's Hf at 2.31 Å, with 1 Al–C bond much stretched, with 3 Hf–F bonds of the slab opened; counted from a metastable form of the clean slab; counted from the monomer, though its vapour can be largely dimers; the search also met a lower product of a reaction, at -1.73 eV in r²SCAN+rVV10; in r²SCAN+rVV10 its class is unchecked against measurements; its own record has a doubt; in RPA+rSE its class is unchecked against measurements", "RPA+rSE": -0.85, "RPA": -0.84, "r²SCAN+rVV10": -0.94, "rev-vdW-DF2": -0.63, "RPBE-D3": -0.4, "HSE06-D3": -1.03, "ωB97M-V": -0.98}]}]}